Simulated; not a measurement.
{"series": "Adsorption of the monoaminosilanes on θ-TaN(0001), with a full layer of NH in the places of the next N", "what_changes": "the amino group", "about": "These values are gathered from the members' own records, and the series may have further members that aren't given here. A pair of members is compared in the methods that have both. The methods disagree on it if two put it in opposite orders, each by more than any stated margin, and it's otherwise too close to tell if one is within that margin. Signs are counted likewise. A percentage is null where the mean size is within the margin. Agreement between methods doesn't show that they're right.", "quantities": [{"quantity": "adsorption energy, in eV", "methods_and_checks": ["Plane-wave PAW DFT, with one adsorbate in a periodic slab's cell. A learned potential proposed the poses, r²SCAN+rVV10 relaxed the best, and the other functionals took its lowest structure, which they relaxed again on metals and left as it was elsewhere, so another form may be lower in them. Each value is for the lowest structure found in which the adsorbate stays whole, counted from the clean slab and the free adsorbate, and is negative for binding. A member that reacted in every start, or in effect in its lowest structure, is missing. Reactions weren't searched for and no barrier was calculated, so a member with no remark on a lower product may be only metastable too. Members can also differ in their cell, as each one's coverage shows, and unlike surfaces in their slab's thickness and in how fully they're ended."], "members": [{"member": "SiH3(NMe2)", "note": "1.1 per nm²; hydrogen-bonded; its class is unchecked against measurements", "r²SCAN+rVV10": -0.49, "rev-vdW-DF2": -0.45, "vdW-DF2": -0.47}, {"member": "SiH3(NiPr2)", "note": "1.1 per nm²; no bond to the surface; its class is unchecked against measurements", "r²SCAN+rVV10": -0.66, "rev-vdW-DF2": -0.55, "vdW-DF2": -0.58}, {"member": "SiH3(NSi2H6)", "note": "1.1 per nm²; no bond to the surface; its class is unchecked against measurements", "r²SCAN+rVV10": -0.55, "rev-vdW-DF2": -0.49, "vdW-DF2": -0.5}], "agreement": {"margin": 0.05, "all methods": {"on_each_member's_sign": {"agree": 3, "disagree": 0}, "on_each_pair's_order": {"agree": 2, "disagree": 0, "too_close_to_tell": 1}}, "rev-vdW-DF2 against r²SCAN+rVV10": {"on_each_member's_sign": {"agree": 3, "disagree": 0}, "on_each_pair's_order": {"agree": 2, "disagree": 0, "too_close_to_tell": 1}, "mean_difference": 0.07, "mean_absolute_difference_as_percent_of_the_mean_size": 12.4, "mean_absolute_difference_in_changes_between_members_as_percent_of_their_mean_size": 41.2}, "vdW-DF2 against r²SCAN+rVV10": {"on_each_member's_sign": {"agree": 3, "disagree": 0}, "on_each_pair's_order": {"agree": 2, "disagree": 0, "too_close_to_tell": 1}, "mean_difference": 0.05, "mean_absolute_difference_as_percent_of_the_mean_size": 8.8, "mean_absolute_difference_in_changes_between_members_as_percent_of_their_mean_size": 35.3}}}]}